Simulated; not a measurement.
{"formula": "K3OAt", "space_group": "Pm-3m", "property": "band gap", "method": {"name": "HSE06, without phonons or spin–orbit coupling, but for the values that name the coupling", "program": "dft", "known_error": "In our tests on 150 semiconductors to which it gave 1 to 4 eV, HSE06 missed the measured gap by 0.3 eV on average, and was up to about 1 eV too narrow in ionic ones."}, "notes": ["The change that spin–orbit coupling makes to the gap is from HSE06 made self-consistent with it.", "The remaining notes are on the crystal's structure and ground state.", "Nearly all the compounds of At from which the hull is built are copies of like elements' compounds, so a missing competing phase is likelier than usual.", "Spin–orbit coupling, left out unless a result names it, is strong in At. In our r²SCAN tests it raised four astatides' formation energies by 0.2 eV per At atom, lowered KAtF₄'s by as much, and narrowed the astatides' gaps by up to 0.9 eV."], "values": {"band_gap_eV": 1.92, "gap_type": "direct", "valence_top_at": "Γ", "conduction_bottom_at": "Γ", "least_direct_gap_eV": 1.92, "band_gap_with_spin_orbit_eV": 1.89, "least_direct_gap_with_spin_orbit_eV": 1.89}, "structure": {"cell": {"a": 5.301}, "sites": [["K", "3c", 0, 0.5, 0.5], ["O", "1b", 0.5, 0.5, 0.5], ["At", "1a", 0, 0, 0]], "relaxed_in": "r²SCAN+rVV10", "starting_structure": "a guess, made by putting other elements into another crystal's structure, with its cell estimated from like compounds, by learned potentials and a fit to DFT's volumes"}, "ground_state": {"method": "r²SCAN+rVV10", "program": "dft", "energy_above_hull_meV_per_atom": 0, "band_gap_eV": 1.17, "band_gap_with_spin_orbit_eV": 1.17, "magnetic_order": "none"}, "run_times": {"this_property": ["HSE06 single point with band energies (5 atoms, 5×5×5 k-mesh, bands at 2 k-points): 13 s on 16 vCPUs (AMD EPYC).", "HSE06 single point (5 atoms, 32 k-points): 6 s on 16 vCPUs (AMD EPYC).", "HSE06+SOC single point (5 atoms, 32 k-points): 31 s on 16 vCPUs (AMD EPYC).", "Together these used 13 vCPU-minutes."]}}